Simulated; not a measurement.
{"formula": "RaPbF6", "space_group": "R-3", "property": "elastic stiffness", "method": {"name": "r²SCAN, from the stresses under strains of about 1% with the atoms relaxed, at 0 K", "program": "dft", "known_error": "In our tests of r²SCAN on semiconductors and insulators without moments, the bulk modulus was typically 6% from the measured one (167 crystals), and the shear modulus 4%, mostly too high (57)."}, "notes": ["The constants are the independent ones, in Voigt's notation, with x along a and y in the plane of a and b.", "The first three moduli are a polycrystal's, as Hill's means of Reuss's and Voigt's bounds, and they give the sound speeds and the Debye temperature. The hydrostatic bulk modulus is a single crystal's, in the limit of zero pressure. The minimum conductivity is Cahill's estimate of what vibrations alone would carry in the same solid fully disordered, at high temperature, and isn't the crystal's.", "An elastically stable crystal can still have unstable vibrations.", "The values leave out spin–orbit coupling.", "The remaining notes are on the crystal's structure and ground state.", "Nearly all the compounds of Ra from which the hull is built are copies of like elements' compounds, so a missing competing phase is likelier than usual.", "The gap of a halide in r²SCAN is typically 25 to 35% too narrow, by our tests."], "structure": {"cell": {"a": 7.591, "c": 7.655}, "sites": [["Ra", "3a", 0, 0, 0], ["Pb", "3b", 0, 0, 0.5], ["F", "18f", 0.0592, 0.2355, 0.6717]], "relaxed_in": "r²SCAN", "starting_structure": "a guess, made by putting other elements into another crystal's structure, with its cell estimated from like compounds, by learned potentials and a fit to DFT's volumes"}, "values": {"bulk_modulus_GPa": 38.5, "shear_modulus_GPa": 22.0, "young_modulus_GPa": 55.5, "poisson_ratio": 0.26, "elastically_stable": true, "elastic_constants_GPa": {"C11": 75.1, "C12": 19.9, "C13": 13.4, "C33": 105, "C44": 13.4, "C14": -4.7, "C15": -0.5}, "density_g_per_cm3": 7.14, "hydrostatic_bulk_modulus_GPa": 38.2, "bulk_modulus_bounds_GPa": [38.2, 38.8], "shear_modulus_bounds_GPa": [19.3, 24.8], "universal_anisotropy_index": 1.5, "bulk_over_shear_modulus": 1.75, "young_moduli_along_x_y_z_GPa": [66.2, 66.2, 102], "linear_compressibilities_along_x_y_z_per_TPa": [9.53, 9.53, 7.06], "longitudinal_sound_speed_km_per_s": 3.08, "transverse_sound_speed_km_per_s": 1.76, "mean_sound_speed_km_per_s": 1.95, "debye_temperature_K": 231, "minimum_lattice_thermal_conductivity_W_per_m_K": 0.58}, "ground_state": {"method": "r²SCAN", "program": "dft", "energy_above_hull_meV_per_atom": 0, "magnetic_order": "none"}, "run_times": {"this_property": ["r²SCAN relaxation in a fixed cell for the elastic constants, 4 runs (8 atoms, 160 k-points): from 34 s (4 steps) to 49 s (5 steps) on 16 vCPUs (Intel Xeon), summing to 2.7 min.", "r²SCAN relaxation in a fixed cell for the elastic constants (8 atoms, 160 k-points, 1 step): 14 s on 4 vCPUs (Intel Xeon).", "Together these used 44 vCPU-minutes."]}}